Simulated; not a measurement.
{"formula": "Y4Pt5Cu", "space_group": "C2/m", "property": "plasma frequency and Fermi velocity", "method": {"name": "r²SCAN", "program": "The DFT code and BoltzTraP2 26.3.1", "known_error": "In our tests on 28 metals, its plasma frequencies missed the measured ones by 13% in the median and were mostly too high, most of all in the magnets Fe and FeSn, at 1.7 and 2.6 times the measured."}, "notes": ["BoltzTraP2 interpolated the bands from 2119 irreducible k-points. The sums over the Fermi surface are at 300 K, without spin–orbit coupling. The plasma frequency is Drude's, unscreened. All electrons are taken to have one mean free path λ, which isn't calculated. Correlations that make electrons heavier are left out."], "structure": {"cell": {"a": 17.096, "b": 4.328, "c": 5.55, "beta": 100.72}, "sites": [["Y", "4i", 0.171, 0, 0.8165], ["Y", "4i", 0.3904, 0, 0.7302], ["Pt", "2a", 0, 0, 0], ["Pt", "4i", 0.2306, 0, 0.3371], ["Pt", "4i", 0.4417, 0, 0.2617], ["Cu", "2c", 0, 0, 0.5]], "relaxed_in": "r²SCAN", "starting_structure": "a guess, made by putting other elements into another crystal's structure, and relaxing or resizing it with learned potentials"}, "values": {"plasma_frequency_eV": 3.26, "rms_fermi_velocity_1e5_m_per_s": 4.58, "resistivity_times_mean_free_path_1e-16_ohm_m2": 22.6, "lowest_plasma_frequency_eV": 2.63, "highest_plasma_frequency_eV": 3.58, "resistivity_times_mean_free_path_along_best_axis_1e-16_ohm_m2": 18.8, "resistivity_times_mean_free_path_along_worst_axis_1e-16_ohm_m2": 31.1}, "ground_state": {"method": "r²SCAN", "program": "dft", "energy_above_hull_meV_per_atom": 4, "magnetic_order": "none"}, "notes_on_the_results": {"notes": ["The plasma frequency is 3.58 eV at 13° from c, 3.49 along b and 2.63 at 13° from the normal to the bc plane, with a root mean square of 3.26. On their own k-mesh, these sums have 0.39 states per eV and atom at the Fermi level.", "The resistivity times λ is 18.8 × 10⁻¹⁶ Ω m² at 15° from c, 21.2 along b and 31.1 at 15° from the normal to the bc plane, with a harmonic mean of 22.6."]}, "run_times": {"this_property": ["r²SCAN single point with band energies, 8 runs (10 atoms, 240 k-points): from 11 s (bands at 112 k-points) to 32 s (bands at 1,059 k-points) on 16 vCPUs (AMD EPYC), summing to 3.0 min.", "BoltzTraP2, band interpolation and Boltzmann transport, 4 runs (10 atoms, 5 bands): from 3 s (112 irreducible k-points) to 23 s (2,119 irreducible k-points) on 4 vCPUs, summing to 38 s.", "Together these used 50 vCPU-minutes."]}}